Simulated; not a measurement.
{"material": "amorphous Si₉₁Ti₉ oxide", "family": "silicate, aluminate and oxynitride glasses", "design": {"Al": 0, "Mg": 0, "Sr": 0, "La": 0, "Y": 0, "Sc": 0, "Ta": 0, "Ti": 9, "nitrogen": 0}, "nominal_atomic_percent": {"Si": 30.33, "Ti": 3.0, "O": 66.67}, "method": "One small cell of this glass, which a learned potential quenched from the melt. r²SCAN in the DFT code relaxed the atoms without spin, in a cell whose volume the potential had set, and HSE06 was run on the result. A gap lies between a cell's highest filled and lowest empty levels at Γ, so tail and defect states count. The formation energy is from the elements' crystals and O₂ and N₂ molecules, with no correction. The quench is many orders of magnitude faster than any real melt's, and the glass has no hydrogen or pores, so a deposited film may be denser or lighter. This composition may crystallise or unmix when it is really melted.", "check_against_measurements": "None of these values has been checked against measurements.", "atoms_in_the_cell": {"O": 54, "Si": 25, "Ti": 2}, "shows_crystalline_order": false, "formation_energy_ev_per_atom": -2.92, "r2scan_gap_ev": 4.406, "hse06_gap_ev": 5.762, "relaxation": {"converged": true, "steps": 6, "energy_change_ev": -0.067, "largest_force_left_ev_per_angstrom": 0.054}, "structure_from_the_learned_potential": {"cubic_cell_side_angstrom": 10.772, "positions_angstrom": {"O": [[7.955, 1.641, 4.499], [4.576, 8.196, 8.625], [1.147, 6.161, 7.852], [7.162, 3.836, 8.492], [2.758, 4.511, 9.108], [0.219, 0.743, 3.818], [0.674, 3.207, 4.184], [0.625, 5.198, 2.424], [6.557, 1.211, 2.392], [1.43, 5.582, 5.024], [6.724, 5.696, 1.247], [0.425, 2.037, 6.45], [7.996, 7.86, 5.539], [4.326, 10.765, 8.653], [7.255, 3.343, 0.263], [5.036, 0.378, 0.529], [8.421, 10.082, 8.677], [3.294, 9.371, 10.634], [2.723, 1.117, 10.336], [4.33, 10.728, 3.129], [0.472, 0.033, 7.971], [5.207, 5.504, 9.73], [10.597, 8.607, 9.121], [6.876, 5.9, 6.817], [2.613, 6.954, 9.977], [8.597, 8.614, 0.074], [10.446, 7.311, 1.312], [4.186, 9.716, 6.213], [9.11, 1.518, 2.14], [2.845, 4.188, 3.241], [4.244, 2.366, 2.066], [4.944, 2.971, 9.659], [4.815, 4.381, 7.42], [10.368, 7.261, 4.369], [7.272, 0.836, 6.864], [2.318, 9.093, 7.979], [7.004, 1.345, 9.419], [2.158, 3.339, 0.756], [8.266, 7.574, 8.311], [0.765, 2.334, 9.306], [9.499, 5.969, 6.6], [0.601, 5.447, 10.442], [2.454, 1.216, 5.037], [9.295, 1.766, 8.226], [8.44, 8.272, 2.805], [7.683, 3.645, 2.753], [0.305, 8.451, 6.554], [5.351, 1.394, 5.215], [9.222, 4.967, 1.011], [4.229, 4.915, 1.272], [10.21, 9.893, 1.858], [0.645, 1.287, 1.106], [6.809, 3.398, 5.966], [4.867, 7.43, 0.501]], "Si": [[3.856, 7.953, 10.101], [8.013, 0.8, 8.294], [8.967, 8.697, 9.257], [3.885, 0.052, 10.229], [6.853, 1.816, 5.662], [5.025, 0.956, 2.034], [1.513, 2.056, 10.747], [0.918, 1.784, 4.903], [5.282, 5.874, 0.542], [7.752, 4.435, 1.329], [0.729, 9.23, 7.894], [3.358, 3.671, 1.808], [8.172, 6.835, 6.876], [8.941, 7.826, 4.253], [6.587, 2.867, 9.667], [6.426, 4.402, 7.151], [10.47, 0.67, 2.262], [0.105, 1.591, 7.992], [4.34, 4.339, 8.975], [10.65, 5.719, 1.096], [1.726, 5.778, 9.311], [9.436, 8.54, 1.47], [1.362, 4.603, 3.74], [3.885, 9.44, 7.787], [7.818, 2.022, 2.936]], "Ti": [[3.999, 0.273, 4.908], [0.4, 6.598, 6.191]]}}, "structure_relaxed_by_dft": {"cubic_cell_side_angstrom": 10.772, "positions_angstrom": {"O": [[7.943, 1.662, 4.506], [4.603, 8.212, 8.63], [1.136, 6.138, 7.881], [7.152, 3.783, 8.452], [2.768, 4.501, 9.109], [0.232, 0.735, 3.823], [0.676, 3.201, 4.16], [0.587, 5.185, 2.438], [6.54, 1.243, 2.394], [1.421, 5.566, 5.037], [6.712, 5.711, 1.271], [0.444, 2.04, 6.434], [7.997, 7.846, 5.528], [4.311, 10.769, 8.677], [7.208, 3.374, 0.257], [5.029, 0.365, 0.546], [8.429, 10.087, 8.637], [3.303, 9.346, 10.64], [2.693, 1.07, 10.389], [4.338, 10.734, 3.154], [0.491, 0.017, 7.94], [5.248, 5.479, 9.712], [10.601, 8.627, 9.131], [6.872, 5.922, 6.856], [2.636, 6.937, 9.958], [8.604, 8.639, 0.072], [10.449, 7.311, 1.307], [4.175, 9.747, 6.23], [9.088, 1.481, 2.166], [2.84, 4.223, 3.225], [4.215, 2.364, 2.06], [4.942, 2.949, 9.618], [4.813, 4.39, 7.408], [10.37, 7.235, 4.383], [7.227, 0.904, 6.891], [2.337, 9.062, 8.013], [7.051, 1.338, 9.467], [2.13, 3.323, 0.759], [8.279, 7.589, 8.31], [0.775, 2.309, 9.292], [9.501, 5.961, 6.601], [0.62, 5.434, 10.465], [2.468, 1.235, 5.023], [9.313, 1.761, 8.188], [8.444, 8.269, 2.808], [7.703, 3.653, 2.74], [0.318, 8.422, 6.556], [5.342, 1.439, 5.217], [9.2, 4.992, 0.994], [4.218, 4.886, 1.205], [10.222, 9.887, 1.868], [0.599, 1.306, 1.103], [6.808, 3.454, 5.92], [4.874, 7.42, 0.495]], "Si": [[3.873, 7.943, 10.093], [8.018, 0.816, 8.293], [8.981, 8.714, 9.254], [3.873, 0.033, 10.249], [6.839, 1.863, 5.663], [5.007, 0.963, 2.045], [1.498, 2.043, 10.748], [0.938, 1.791, 4.89], [5.286, 5.866, 0.523], [7.733, 4.452, 1.326], [0.749, 9.206, 7.899], [3.338, 3.679, 1.794], [8.184, 6.84, 6.882], [8.953, 7.804, 4.249], [6.578, 2.857, 9.659], [6.418, 4.411, 7.144], [10.467, 0.67, 2.274], [0.123, 1.573, 7.968], [4.35, 4.333, 8.962], [10.643, 5.715, 1.103], [1.737, 5.761, 9.328], [9.441, 8.543, 1.467], [1.359, 4.61, 3.743], [3.895, 9.449, 7.798], [7.81, 2.039, 2.942]], "Ti": [[4.01, 0.3, 4.922], [0.411, 6.575, 6.218]]}}, "run_times": ["a learned potential's quench at 7 K/ps in LAMMPS, 4 melts to a run, 4 runs (399 atoms): 3,590 to 3,691 s each on 4 vCPUs (AMD EPYC).", "a learned potential's quench of 6 small cells in LAMMPS (81 atoms): 178 s on 4 vCPUs (AMD EPYC).", "r²SCAN relaxation, 6 runs (81 atoms): 25 to 143 s each on 16 vCPUs (AMD EPYC, Intel Xeon).", "r²SCAN single point, 6 runs (81 atoms): 7 to 16 s each on 16 vCPUs (AMD EPYC, Intel Xeon).", "HSE06 single point, 6 runs (81 atoms): 17 to 25 s each on 16 vCPUs (AMD EPYC, Intel Xeon)."]}